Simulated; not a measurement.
{"series": "The size of P on a site of N in crystals with a gap, at the charge 0", "what_changes": "the host", "about": "These values are gathered from the members' own records, and the series may have further members that aren't given here. A pair of members is compared in the methods that have both. The methods disagree on it if two put it in opposite orders, each by more than any stated margin, and it's otherwise too close to tell if one is within that margin. Signs are counted likewise. A percentage is null where the mean size is within the margin. Agreement between methods doesn't show that they're right.", "quantities": [{"quantity": "the relaxation volume, in Å³", "methods_and_checks": ["Plane-wave PAW DFT, from supercells' stresses, with each method on its own lattice. Against measurements, and as a share of their mean size, HSE06 missed the volumes of 12 dopants in Si, Ge, GaAs and diamond by 20% on average, the pressure shifts of 16 levels in Si, Ge, GaAs and InP by 19%, and the traceless dipoles of 6 defects in Si and diamond by 26%, with every clear sign right. Most of those levels' shifts are largely the band's own. No other host was checked, and so no oxide or nitride."], "members": [{"member": "wurtzite AlN", "HSE06": 15.2, "DD-r²SCAN": 15.2, "r²SCAN": 15.4}, {"member": "wurtzite GaN", "HSE06": 14.5, "DD-r²SCAN": 14.3, "r²SCAN": 14.5}, {"member": "β-Si3N4", "HSE06": 11.0, "DD-r²SCAN": 11.1, "r²SCAN": 11.3}], "agreement": {"margin": 0.7, "all methods": {"on_each_member's_sign": {"agree": 3, "disagree": 0}, "on_each_pair's_order": {"agree": 2, "disagree": 0, "too_close_to_tell": 1}}, "DD-r²SCAN against HSE06": {"on_each_member's_sign": {"agree": 3, "disagree": 0}, "on_each_pair's_order": {"agree": 2, "disagree": 0, "too_close_to_tell": 1}, "mean_difference": -0.0333, "mean_absolute_difference_as_percent_of_the_mean_size": 0.7, "mean_absolute_difference_in_changes_between_members_as_percent_of_their_mean_size": 7.1}, "r²SCAN against HSE06": {"on_each_member's_sign": {"agree": 3, "disagree": 0}, "on_each_pair's_order": {"agree": 2, "disagree": 0, "too_close_to_tell": 1}, "mean_difference": 0.167, "mean_absolute_difference_as_percent_of_the_mean_size": 1.2, "mean_absolute_difference_in_changes_between_members_as_percent_of_their_mean_size": 7.1}}}]}